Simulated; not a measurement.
{"formula": "Y2InSbO7", "space_group": "Imma", "property": "infrared spectrum", "method": {"name": "r²SCAN, from the harmonic vibrations at Γ and the Born charges", "program": "dft", "known_error": "In our tests of r²SCAN on 200 measured infrared and Raman lines of 41 crystals, half of the frequencies were within 1.6% and nine in ten within 7%, soft ones worst, but no intensity was compared with a measurement."}, "notes": ["By symmetry, the optical modes are 6Ag + 3B1g + 6B2g + 6B3g, seen in Raman spectra alone; 13B1u + 11B2u + 11B3u, seen in infrared spectra alone; and 7Au, seen in neither.", "Only a few kinds of bond are examined in naming a mode's motion, so it may also stretch others.", "The lines are at their harmonic, transverse frequencies. Stability away from Γ wasn't calculated. Intensities are areas, averaged over directions and for a mole of the formula as it's written. A relative one has the largest as 100, and is null where symmetry forbids the line. Brackets give the direction of the field that is absorbed. Only the main shares of the kinetic energy are given.", "The values leave out spin–orbit coupling.", "The remaining notes are on the crystal's structure and ground state.", "The gap in r²SCAN is typically 20 to 30% too narrow, by our tests."], "values": {"infrared_active_lines": 35, "strongest_line_cm-1": 381, "its_intensity_km_per_mol": 1277, "total_intensity_km_per_mol": 8589, "highest_polar_longitudinal_frequency_cm-1": 795, "lines": [{"frequency_cm-1": 48, "symmetry": "B3u (∥ a)", "relative_intensity": 1, "raman_active": false, "kinetic_energy": "Y 94%"}, {"frequency_cm-1": 86, "symmetry": "Au", "relative_intensity": null, "raman_active": false, "kinetic_energy": "Y 96%"}, {"frequency_cm-1": 99, "symmetry": "B3u (∥ a)", "relative_intensity": 8, "raman_active": false, "kinetic_energy": "Y 49%, In 41%"}, {"frequency_cm-1": 101, "symmetry": "B2u (∥ b)", "relative_intensity": 0, "raman_active": false, "kinetic_energy": "Y 95%"}, {"frequency_cm-1": 106, "symmetry": "B1u (∥ c)", "relative_intensity": 9, "raman_active": false, "kinetic_energy": "Y 42%, In 23%, Sb 22%"}, {"frequency_cm-1": 116, "symmetry": "B1u (∥ c)", "relative_intensity": 2, "raman_active": false, "kinetic_energy": "Y 67%, In 22%"}, {"frequency_cm-1": 119, "symmetry": "Au", "relative_intensity": null, "raman_active": false, "kinetic_energy": "Y 54%, In 26%"}, {"frequency_cm-1": 129, "symmetry": "B2u (∥ b)", "relative_intensity": 7, "raman_active": false, "kinetic_energy": "Y 52%, Sb 35%"}, {"frequency_cm-1": 144, "symmetry": "B3u (∥ a)", "relative_intensity": 11, "raman_active": false, "kinetic_energy": "In 57%, O 16%"}, {"frequency_cm-1": 159, "symmetry": "Au", "relative_intensity": null, "raman_active": false, "kinetic_energy": "Sb 46%, In 41%"}, {"frequency_cm-1": 160, "symmetry": "B2u (∥ b)", "relative_intensity": 3, "raman_active": false, "kinetic_energy": "Sb 37%, In 30%, Y 21%"}, {"frequency_cm-1": 162, "symmetry": "B1u (∥ c)", "relative_intensity": 13, "raman_active": false, "kinetic_energy": "Y 62%, O 19%, In 17%"}, {"frequency_cm-1": 166, "symmetry": "B3u (∥ a)", "relative_intensity": 32, "raman_active": false, "kinetic_energy": "In 45%, Y 35%, O 20%"}, {"frequency_cm-1": 173, "symmetry": "B2u (∥ b)", "relative_intensity": 1, "raman_active": false, "kinetic_energy": "Y 70%, Sb 25%"}, {"frequency_cm-1": 178, "symmetry": "B1u (∥ c)", "relative_intensity": 6, "raman_active": false, "kinetic_energy": "Y 35%, In 31%, O 17%"}, {"frequency_cm-1": 178, "symmetry": "B2g", "relative_intensity": null, "raman_active": true, "kinetic_energy": "O 100%"}, {"frequency_cm-1": 181, "symmetry": "B3u (∥ a)", "relative_intensity": 6, "raman_active": false, "kinetic_energy": "Y 50%, Sb 20%, In 17%"}, {"frequency_cm-1": 185, "symmetry": "Au", "relative_intensity": null, "raman_active": false, "kinetic_energy": "Y 42%, O 35%, In 16%"}, {"frequency_cm-1": 209, "symmetry": "B1g", "relative_intensity": null, "raman_active": true, "kinetic_energy": "O 100%"}, {"frequency_cm-1": 209, "symmetry": "B1u (∥ c)", "relative_intensity": 20, "raman_active": false, "kinetic_energy": "O 36%, In 33%, Y 30%"}, {"frequency_cm-1": 227, "symmetry": "B2u (∥ b)", "relative_intensity": 29, "raman_active": false, "kinetic_energy": "O 37%, Sb 36%, In 17%"}, {"frequency_cm-1": 234, "symmetry": "B2g", "relative_intensity": null, "raman_active": true, "kinetic_energy": "O 100%"}, {"frequency_cm-1": 273, "symmetry": "B1u (∥ c)", "relative_intensity": 1, "raman_active": false, "kinetic_energy": "Sb 60%, In 16%"}, {"frequency_cm-1": 275, "symmetry": "B3u (∥ a)", "relative_intensity": 3, "raman_active": false, "kinetic_energy": "O 92%"}, {"frequency_cm-1": 278, "symmetry": "Ag", "relative_intensity": null, "raman_active": true, "kinetic_energy": "O 100%"}, {"frequency_cm-1": 293, "symmetry": "B3g", "relative_intensity": null, "raman_active": true, "kinetic_energy": "O 100%"}, {"frequency_cm-1": 297, "symmetry": "B2u (∥ b)", "relative_intensity": 67, "raman_active": false, "kinetic_energy": "O 84%"}, {"frequency_cm-1": 297, "symmetry": "B1u (∥ c)", "relative_intensity": 12, "raman_active": false, "kinetic_energy": "O 55%, Y 21%"}, {"frequency_cm-1": 307, "symmetry": "B1u (∥ c)", "relative_intensity": 13, "raman_active": false, "kinetic_energy": "Y 52%, O 45%"}, {"frequency_cm-1": 316, "symmetry": "B2u (∥ b)", "relative_intensity": 35, "raman_active": false, "kinetic_energy": "O 78%, Sb 16%"}, {"frequency_cm-1": 325, "symmetry": "B3u (∥ a)", "relative_intensity": 3, "raman_active": false, "kinetic_energy": "O 93%"}, {"frequency_cm-1": 329, "symmetry": "B2u (∥ b)", "relative_intensity": 13, "raman_active": false, "kinetic_energy": "O 84%"}, {"frequency_cm-1": 329, "symmetry": "Au", "relative_intensity": null, "raman_active": false, "kinetic_energy": "O 94%"}, {"frequency_cm-1": 345, "symmetry": "B1u (∥ c)", "relative_intensity": 78, "raman_active": false, "kinetic_energy": "O 55%, Y 28%"}, {"frequency_cm-1": 346, "symmetry": "Ag", "relative_intensity": null, "raman_active": true, "kinetic_energy": "O 100%"}, {"frequency_cm-1": 352, "symmetry": "B3g", "relative_intensity": null, "raman_active": true, "kinetic_energy": "O 100%"}, {"frequency_cm-1": 372, "symmetry": "B1g", "relative_intensity": null, "raman_active": true, "kinetic_energy": "O 100%"}, {"frequency_cm-1": 378, "symmetry": "B3g", "relative_intensity": null, "raman_active": true, "kinetic_energy": "O 100%"}, {"frequency_cm-1": 381, "symmetry": "B3u (∥ a)", "relative_intensity": 100, "raman_active": false, "kinetic_energy": "O 61%, Sb 22%"}, {"frequency_cm-1": 404, "symmetry": "B2u (∥ b)", "relative_intensity": 41, "raman_active": false, "kinetic_energy": "O 84%"}, {"frequency_cm-1": 408, "symmetry": "Ag", "relative_intensity": null, "raman_active": true, "kinetic_energy": "O 100%"}, {"frequency_cm-1": 408, "symmetry": "Au", "relative_intensity": null, "raman_active": false, "kinetic_energy": "O 56%, Sb 26%"}, {"frequency_cm-1": 417, "symmetry": "B1u (∥ c)", "relative_intensity": 0, "raman_active": false, "kinetic_energy": "O 91%"}, {"frequency_cm-1": 426, "symmetry": "B2g", "relative_intensity": null, "raman_active": true, "kinetic_energy": "O 100%"}, {"frequency_cm-1": 432, "symmetry": "B1u (∥ c)", "relative_intensity": 14, "raman_active": false, "kinetic_energy": "O 60%, Sb 30%"}, {"frequency_cm-1": 459, "symmetry": "B3u (∥ a)", "relative_intensity": 0, "raman_active": false, "kinetic_energy": "O 85%"}, {"frequency_cm-1": 480, "symmetry": "B1u (∥ c)", "relative_intensity": 4, "raman_active": false, "kinetic_energy": "O 81%"}, {"frequency_cm-1": 493, "symmetry": "B2g", "relative_intensity": null, "raman_active": true, "kinetic_energy": "O 100%"}, {"frequency_cm-1": 493, "symmetry": "Ag", "relative_intensity": null, "raman_active": true, "kinetic_energy": "O 100%"}, {"frequency_cm-1": 494, "symmetry": "B3g", "relative_intensity": null, "raman_active": true, "kinetic_energy": "O 100%"}, {"frequency_cm-1": 530, "symmetry": "Ag", "relative_intensity": null, "raman_active": true, "kinetic_energy": "O 100%"}, {"frequency_cm-1": 550, "symmetry": "B3u (∥ a)", "relative_intensity": 31, "raman_active": false, "kinetic_energy": "O 95%"}, {"frequency_cm-1": 567, "symmetry": "B2g", "relative_intensity": null, "raman_active": true, "kinetic_energy": "O 100%"}, {"frequency_cm-1": 569, "symmetry": "B1g", "relative_intensity": null, "raman_active": true, "kinetic_energy": "O 100%", "motion": "stretches Sb–O"}, {"frequency_cm-1": 606, "symmetry": "B3g", "relative_intensity": null, "raman_active": true, "kinetic_energy": "O 100%", "motion": "stretches Sb–O"}, {"frequency_cm-1": 631, "symmetry": "B1u (∥ c)", "relative_intensity": 46, "raman_active": false, "kinetic_energy": "O 93%", "motion": "stretches Sb–O"}, {"frequency_cm-1": 657, "symmetry": "B2u (∥ b)", "relative_intensity": 22, "raman_active": false, "kinetic_energy": "O 92%", "motion": "stretches Sb–O"}, {"frequency_cm-1": 672, "symmetry": "B3u (∥ a)", "relative_intensity": 24, "raman_active": false, "kinetic_energy": "O 93%", "motion": "stretches Sb–O"}, {"frequency_cm-1": 702, "symmetry": "B2g", "relative_intensity": null, "raman_active": true, "kinetic_energy": "O 100%", "motion": "stretches Sb–O"}, {"frequency_cm-1": 708, "symmetry": "Au", "relative_intensity": null, "raman_active": false, "kinetic_energy": "O 93%", "motion": "stretches Sb–O"}, {"frequency_cm-1": 742, "symmetry": "Ag", "relative_intensity": null, "raman_active": true, "kinetic_energy": "O 100%", "motion": "stretches Sb–O"}, {"frequency_cm-1": 771, "symmetry": "B2u (∥ b)", "relative_intensity": 15, "raman_active": false, "kinetic_energy": "O 96%", "motion": "stretches Sb–O"}, {"frequency_cm-1": 806, "symmetry": "B3g", "relative_intensity": null, "raman_active": true, "kinetic_energy": "O 100%", "motion": "stretches Sb–O"}]}, "structure": {"cell": {"a": 7.28, "b": 7.468, "c": 10.408}, "sites": [["Y", "4a", 0, 0, 0], ["Y", "4c", 0.25, 0.25, 0.25], ["In", "4d", 0.25, 0.25, 0.75], ["Sb", "4b", 0, 0, 0.5], ["O", "4e", 0, 0.25, 0.1298], ["O", "4e", 0, 0.25, 0.4342], ["O", "4e", 0, 0.25, 0.8564], ["O", "16j", 0.2011, 0.0229, 0.6252]], "relaxed_in": "r²SCAN", "starting_structure": "a guess, made by putting other elements into another crystal's structure, and relaxing or resizing it with learned potentials"}, "ground_state": {"method": "r²SCAN", "program": "dft", "energy_above_hull_meV_per_atom": 0, "magnetic_order": "none"}, "notes_on_the_results": {"notes": ["The Born charges, as means over directions and each element's atoms, are 3.90 for Y, 3.36 for In, 4.74 for Sb and −2.27 for O. A line's dipole needn't follow from the mean Born charges, since their principal values run from −3.08 to −1.66 for O."]}, "run_times": {"this_property": ["r²SCAN DFPT Γ-point phonons, permittivity and Born charges with their ground state (22 atoms, 45 k-points, further k-points of its own for the field's response): 49 s on 16 vCPUs (AMD EPYC)."]}}